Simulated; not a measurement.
{"property": "local vibrational modes of a defect", "host": "wurtzite ZnO", "formula": "ZnO", "defect": "Cu on a site of Zn paired with an interstitial Li", "symbol": "Cu_Zn–Li_i", "charge": "+1", "space_group_of_the_host": "P6_3mc", "series": ["Local modes of an interstitial Li paired with another defect, in wurtzite ZnO", "Local modes of Cu_Zn–Li_i in wurtzite ZnO, by charge", "Local modes of Cu_Zn–Li_i(+1) across hosts"], "method": "Every value is calculated by DFT, and not measured, in the plane-wave PAW program VASP 6.6.1, and is in the meta-GGA r²SCAN unless it's under another method's name. The cell has 72 sites, on the lattice of r²SCAN in our DFT code, with one mean-value k-point, a cutoff of 500 eV and the PAW files Cu_GW, Li_sv_GW, O_GW_new and Zn_GW. Its charge has a uniform background, and its forces no correction for that. Each run began with a rough one in PBEsol, from neutral atoms, whose mismatch in charge can set off a BRMIX warning there. The form and spin that it starts from were the lowest at this charge in HSE06, in a search of many sites, shapes and spins in our DFT code, on an earlier build, in which this charge is stable for some Fermi levels. That leaves out states whose carrier spreads into the host's bands. Such a search misses a lower form in about 4% of cases. r²SCAN relaxed that start, and moved the light atom (Li#1) by ±0.02 Å along three axes. The other force constants began as the perfect supercell's in r²SCAN, with guessed springs for new bonds. Those that a local mode needs were then calculated, by further moves along it, until at least 95% of it lay along calculated moves. That analysis is by our own code. To compare methods, the screened hybrid HSE06 and the GGAs PBEsol and RPBE were each set to relax the defect in that cell, and to move it there along the highest of those modes, up to three (only the highest of a degenerate set), allowing for a small change in their shape. All keep that one lattice. Each method's own would change its values. There is no dispersion term, spin–orbit coupling, temperature or zero-point expansion of the lattice.", "lab_check": "For modes of heavier atoms, r²SCAN passed a check against 45 measured lines in semiconductors, with none in an oxide. It found no mode for one. Its harmonic values of the rest were 2.0% off on average and 9% at worst, and its changes between defects in one host were 8% off, with the right sign in 269 of the 270 that were over 3%. HSE06 was about 2% off, and PBEsol and RPBE 3 to 4% too low. Over both H and heavier atoms, 45 isotope shifts were 4.6% off. Most of the measured lines were read in abstracts, reviews and tables, and no mode in a gap of the host's bands was among them.", "known_error": "In 95 defects in oxides, nitrides and other crystals with wide gaps, a cell of about twice this size changed local modes by 0.5% on average and 2.6% at most, but for one that relaxed otherwise. A 2×2×2 k-mesh changed those of about 120 defects by 0.2% on average and 3% at most. Harder PAW files at 950 eV changed 115 defects' modes by 0.5% on average and 7% at most. Moving every atom changed three defects' by at most 0.2%. A mode near a band's edge can count as local in one cell and not in another, and one can be missed if it's weakly localised, above all in a gap, or if it lies mostly on a displaced neighbour. Under 1,000 cm⁻¹ HSE06's values, which come from its forces, are now and then rough. ", "definitions": "A local mode here lies outside the perfect crystal's phonon bands (over 1% above their top, or in a gap and 2.5% clear of them), and has at least 30% of its kinetic energy on the light atoms and their neighbours. The defect's other atoms may have modes of their own, which are given apart, and only where they were calculated and lie over 2% above the bands. The point group is that of the atoms within about 3 Å of the defect, to 0.05 Å. Modes that it makes degenerate are given as one, at their mean, since the cell's shape and its k-points can split them, and can lower the point group too. Wavenumbers are harmonic unless they're called anharmonic, and are for each element's commonest isotope. Whether a mode shows in infrared absorption or Raman scattering isn't calculated. A light atom's force constants and own wavenumbers are with every other atom held, along its three principal axes, and aren't lines of a spectrum. Its quartiles are those of the wavenumbers among which its kinetic energy along that axis is shared once all atoms move. Inside the host's bands these are rough, since they rest mostly on the perfect crystal's force constants, and are no sharp lines. A small v is a vacancy.", "structure_in_r²SCAN": {"shape": "One Li lies between the sites, with 5 O at 1.88 to 2.40 Å, 1 Cu at 2.39 Å and 5 Zn at 2.41 to 2.58 Å. One Cu lies 0.39 Å from a 4-fold site of Zn, with 4 O at 1.86 to 2.32 Å and 1 Li at 2.39 Å. Those two atoms are 2.39 Å apart.", "point_group": "C1", "atoms_Å": {"Li#1": "0.000 0.000 0.000", "O#2": "0.017 1.661 0.870", "O#3": "-1.548 -0.987 0.793", "O#4": "1.527 -1.008 0.813", "Cu#5": "0.117 1.914 -1.430", "Zn#6": "-1.734 -1.141 -1.224", "Zn#7": "1.723 -1.218 -1.192", "Zn#8": "-1.680 0.883 1.579", "Zn#9": "1.694 0.867 1.589", "Zn#10": "-0.022 -2.061 1.548", "O#11": "-1.497 0.795 -1.696"}, "largest_force_left_eV/Å": 0.008}, "electrons_in_r²SCAN": {"net_spin_μB": 1, "moments_in_the_atoms'_spheres_μB": {"Cu#5": 0.61, "O#11": 0.1}, "least_gap_within_one_spin_at_the_k_point_eV": 0.9, "energies_of_other_net_spins_above_it_unrelaxed_eV": {"3 μB": 2.23}}, "top_of_the_host's_phonon_bands_in_r²SCAN": "584 cm⁻¹, from the force constants of a perfect cell of 140 sites. Those lack the long-range field of the longest longitudinal optical waves, which may lie higher, or in a gap. Without that field a gap among the optical bands can also close, and a mode in it then isn't listed.", "local_modes": [{"r²SCAN_wavenumber_cm⁻¹": 612, "degeneracy": 1, "lies": "5% above the host's phonon bands, but so near them that the longest longitudinal optical waves, which the cell lacks, may reach it", "motion": "It mainly stretches O#2–Li#1.", "shares_of_its_kinetic_energy": {"Li#1": 0.38, "O#2": 0.34}, "moves_for_a_longest_of_1": {"Li#1": "-0.03 -0.91 -0.40", "O#2": "0.00 0.60 0.18", "O#3": "-0.05 0.03 0.05", "O#4": "0.05 0.02 0.07", "O#11": "0.00 0.10 -0.01"}, "changes_of_bonds_with_those_moves": {"Li#1–O#2": 1.61, "Li#1–O#3": -0.27, "Li#1–O#4": -0.22, "Li#1–Cu#5": 0.49, "Li#1–Zn#6": -0.7, "Li#1–Zn#7": -0.68, "Li#1–Zn#8": 0.58, "Li#1–Zn#9": 0.61, "Li#1–Zn#10": -0.52}, "direction_of_Li#1's_move": "66° from the c axis", "isotopes_in_r²SCAN": [{"change": "⁶Li in place of ⁷Li at Li#1", "wavenumber_cm⁻¹": 634, "shift_cm⁻¹": 22.4}, {"change": "¹⁸O in place of ¹⁶O at O#2", "wavenumber_cm⁻¹": 602, "shift_cm⁻¹": -9.7}], "by_method_cm⁻¹": {"r²SCAN": 612, "HSE06": 620, "PBEsol": 595, "RPBE": 597, "r²SCAN on a shifted 2×2×2 k-mesh": 608}, "methods'_range_as_%_of_their_mean": 4.0}, {"r²SCAN_wavenumber_cm⁻¹": 308, "degeneracy": 1, "lies": "in the gap between the host's phonon bands, from 269 to 379 cm⁻¹", "motion": "It's mostly a motion of other atoms, with under a tenth of its kinetic energy on Li#1.", "shares_of_its_kinetic_energy": {"O#2": 0.52, "O#11": 0.12, "Zn#8": 0.11, "Zn#9": 0.1}, "moves_for_a_longest_of_1": {"Li#1": "-0.08 0.05 -0.03", "O#2": "-0.06 -0.20 0.98", "O#3": "-0.02 -0.09 -0.03", "O#4": "-0.02 -0.06 -0.03", "Cu#5": "0.02 -0.04 0.06", "Zn#8": "0.16 0.06 -0.15", "Zn#9": "-0.15 0.07 -0.14", "O#11": "0.35 0.11 0.30"}, "changes_of_bonds_with_those_moves": {"Li#1–O#2": 0.25, "Li#1–Cu#5": -0.11, "Li#1–Zn#8": -0.23, "Li#1–Zn#9": -0.11}, "isotopes_in_r²SCAN": [{"change": "¹⁸O in place of ¹⁶O at O#2", "wavenumber_cm⁻¹": 299, "shift_cm⁻¹": -9.2}], "by_method_cm⁻¹": {"r²SCAN": 308, "HSE06": 319, "PBEsol": 300, "RPBE": 306, "r²SCAN on a shifted 2×2×2 k-mesh": 307}, "methods'_range_as_%_of_their_mean": 6.3}], "light_atoms_in_r²SCAN": [{"atom": "Li#1", "neighbours_Å": {"O#2": 1.876, "O#3": 1.999, "O#4": 2.003, "Cu#5": 2.393, "Zn#6": 2.41, "Zn#7": 2.424, "Zn#8": 2.469, "Zn#9": 2.479, "Zn#10": 2.577}, "principal_axes": [{"axis": "-0.06 -0.92 -0.40", "force_constant_eV/Å²": 6.98, "own_wavenumber_cm⁻¹": 520, "quartiles_cm⁻¹": [450, 520, 610]}, {"axis": "-1.00 0.04 0.06", "force_constant_eV/Å²": 4.89, "own_wavenumber_cm⁻¹": 436, "quartiles_cm⁻¹": [420, 440, 460]}, {"axis": "0.04 -0.40 0.92", "force_constant_eV/Å²": 3.65, "own_wavenumber_cm⁻¹": 376, "quartiles_cm⁻¹": [370, 380, 410]}]}], "bonds_by_method_Å": {"Li#1–O#2": {"r²SCAN": 1.876, "HSE06": 1.87, "PBEsol": 1.876, "RPBE": 1.901, "r²SCAN on a shifted 2×2×2 k-mesh": 1.88}}, "host_crystal": {"primitive_cell_Å": ["3.2354 0.0000 0.0000", "-1.6177 2.8020 0.0000", "0.0000 0.0000 5.2115"], "supercell_matrices": {"72 sites": [[-1, -3, -1], [1, 3, -1], [3, 0, -1]]}}, "run_times": ["r²SCAN relaxation, force constants and local modes, in VASP, in the small cell (73 atoms): 8,759 s on 16 vCPUs (AMD EPYC).", "HSE06 relaxation and displacements, in VASP, in the small cell (73 atoms): 20,531 s on 32 vCPUs (AMD EPYC).", "PBEsol relaxation and displacements, in VASP, in the small cell (73 atoms): 1,542 s on 16 vCPUs (AMD EPYC).", "RPBE relaxation and displacements, in VASP, in the small cell (73 atoms): 2,064 s on 16 vCPUs (AMD EPYC).", "r²SCAN relaxation and displacements, in VASP, in the small cell, on a 2×2×2 k-mesh (73 atoms): 4,157 s on 32 vCPUs (AMD EPYC).", "r²SCAN single point at another spin, in VASP, in the small cell (73 atoms): 527 s on 16 vCPUs (AMD EPYC)."]}